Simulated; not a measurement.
{"formula": "SrMo6Te8", "space_group": "R-3", "property": "orbital make-up of the electronic states", "method": {"name": "r²SCAN+rVV10, with Löwdin's projections of the states", "program": "our DFT code", "known_error": "In our tests on 61 crystals, our DFT code and VASP agreed within 0.05 eV on a centre and 1 point on a share nine times in ten, but another choice of orbitals often changes a share by 10 to 60% of itself, and typically moves a centre by 0.1 eV, or by 0.3 for an early metal's d and 0.7 for a metal's p."}, "notes": ["Our DFT code projects the states on free atoms' orbitals, made orthogonal by Löwdin's method, and our own script averages over energy, so counts and shares are approximate.", "A shell's centre is the mean energy of the middle 80% of its filled states, over all its element's atoms, and its marks are the means around their 10% and 90% points. Its count includes its share of the bonds, so a formally empty shell has one too.", "Energies are from the Fermi level, and states are counted down to −17 eV. A shell may have gaps between its marks, so its centre is a mean and needn't be a level. Weight in a distant band can pull a mark far out, and the centre too.", "Densities of states are of both spins, and are converged to about 5%, except beside narrow peaks and in dips. Those at the Fermi level are averaged over about 0.1 eV, so beside a steep edge they take in its tail.", "The rest of the states lies in shells that aren't named, such as most elements' outer s, or in no orbital, as between the atoms. Most metals' empty p shells aren't projected on, so their neighbours' counts and shares take in part of that weight.", "The empty d shell of Sr is projected on for the shares, and not for the counts.", "The d shell of Sr is wide enough to take in part of the neighbours' states, so its weight at the Fermi level can be too high.", "These states are calculated without spin–orbit coupling, which would split Te 5p."], "values": {"filled_shells": {"Mo 4d": {"electrons_per_atom": 5.3, "centre_eV": -2.47, "lower_mark_eV": -5.5, "upper_mark_eV": -0.9}, "Te 5s": {"electrons_per_atom": 1.8, "centre_eV": -11.56, "lower_mark_eV": -12.3, "upper_mark_eV": -8.4}, "Te 5p": {"electrons_per_atom": 4.4, "centre_eV": -3.16, "lower_mark_eV": -5.2, "upper_mark_eV": -1.1}}, "states_at_the_fermi_level_per_eV_per_atom": 0.44, "mean_states_per_eV_per_atom_in_ranges_from_the_fermi_level": {"−1.5 to 0 eV": 0.72, "−0.3 to 0 eV": 0.29, "0 to 0.3 eV": 0.44, "0 to 1.5 eV": 0.31}, "shares_at_the_fermi_level_percent": {"Mo 4d": 54, "Te 5p": 40, "Sr 4d": 2, "Te 5s": 1, "the rest": 3}, "states_at_the_fermi_level_per_eV_per_atom_of_its_element": {"Sr 4d": 0.1, "Mo 4d": 0.6, "Te 5s": 0.01, "Te 5p": 0.33}}, "structure": {"cell": {"a": 10.142, "c": 12.895}, "sites": [["Sr", "3a", 0, 0, 0], ["Mo", "18f", 0.0096, 0.1575, 0.4138], ["Te", "6c", 0, 0, 0.2433], ["Te", "18f", 0.0012, 0.3604, 0.2497]], "relaxed_in": "r²SCAN+rVV10", "starting_structure": "a guess, made by putting other elements into another crystal's structure, and relaxing or resizing it with learned potentials"}, "ground_state": {"method": "r²SCAN+rVV10", "program": "our DFT code", "energy_above_hull_meV_per_atom": 26, "magnetic_order": "none"}, "notes_on_the_results": {"notes": ["Within 1.5 eV of the Fermi level the density of states, per eV and atom and averaged over about 0.1 eV, is highest (1.29) at −1.40 eV. Unaveraged, it is under 0.002, as in a gap or a very light band, from about +0.26 to +1.06 eV.", "The remaining notes are on the crystal's structure and ground state.", "Spin–orbit coupling takes the ground state's density of states at the Fermi level from 0.44 to 0.31 per eV per atom."]}, "run_times": {"this_property": ["Our DFT code, r²SCAN+rVV10 single point with density of states, 2 runs (15 atoms, 5×5×5 k-mesh, 9×9×9 k-mesh for the density of states): 27 to 28 s each on 16 vCPUs (AMD EPYC).", "Of these, the runs added for the analysis of the shells (methods run: r²SCAN+rVV10) used 7.5 vCPU-minutes.", "Of these, the runs added for the analysis of the Fermi level (methods run: r²SCAN+rVV10) used 7.2 vCPU-minutes.", "A calculation may also rest on runs that weren't added for it."]}}